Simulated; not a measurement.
{"material": "Fm-3m SrS(100) on I-42d CdSnP₂(100)", "family": "junctions of semiconductors and insulators", "design": {"substrate": "CdSnP2", "film": "SrS", "fit": 1}, "method": "One abrupt interface between two stoichiometric slabs in vacuum, at 0 K, with the film strained to the substrate. Indices are on the axes of each space group's standard setting. Each crystal was relaxed beforehand in r²SCAN+rVV10 in VASP. The learned potential PET-MAD ranked its faces and endings, and with D3 chose the arrangement, and but for magnetic metals and some other magnets set the film's thinning and inner displacements and each slab's far face, which DFT holds as they are. r²SCAN+rVV10 in our DFT code (PAW, 480 eV, dipole correction) relaxed up to 6 Å on each side of the interface, and the same atoms of each slab alone, for up to three pairs of endings. The values are those of the pair with the highest work of separation less the cost of its two cuts, which is the potential's less what the bare slabs gain in DFT. Band edges are those of the unstrained bulk crystals in HSE06, plus any spin–orbit shift from r²SCAN in VASP, lined up by the atoms' potentials in each slab's middle, and followed to the interface along any field there.", "check_against_measurements": {"summary": "The valence offsets were compared with published measurements on 103 pairs, whatever face was measured, and the conduction offsets on 40, many of them derived from measured gaps. They were 0.91 and 0.93 eV off (root mean square). Half of the valence offsets were within 0.38 eV, but 19 missed by over 1 eV, and the worst by 3.9 eV. Sorted afterwards, those with a face that is said to be made neutral by a partly filled plane, or with a warning of a field, did no better than predicting no change, and those with a gap of over 6 eV were about 1.2 eV off. The work and the dipole are unchecked. About a fifth of the library was added after this comparison: most of its magnets, ordered alloys and semimetals, every crystal of over 24 atoms, and those with Pr, Nd or a noble gas.", "properties": {"valence offset": {"bar": "missed, with a mean error in a change of 0.92 eV, against a bar of 0.35 and 1.76 for predicting no change", "least_change_taken_as_resolved": "0.95 eV"}, "conduction offset": {"bar": "missed, with a mean error in a change of 0.70 eV, against a bar of 0.35 and 1.42 for predicting no change", "least_change_taken_as_resolved": "0.95 eV"}}}, "warnings": ["Nothing tests how far the two crystals would react in time, or whether this interface could be grown. Other faces, endings or oxygen contents can give very different values."], "caution": "Some of these results are doubtful; see the notes after them.", "substrate": {"formula": "CdSnP2", "space_group": "I-42d", "lattice_lengths_A": [5.911, 5.911, 11.564], "face": "(100)", "cells_in_the_ending": 1, "outer_planes_before_relaxing": "P₂, Cd₂Sn₂ at 1.5 Å, P₄ at 3.0 Å (the cut goes through a plane of P₄, and leaves it partly filled, with P₂)", "on_the_relaxed_bare_face": "each element's outermost atom lies at a depth of 0.0 Å for P, 1.5 Å for Sn and 1.7 Å for Cd", "hse06_gap_eV": 1.2, "r2scan_rvv10_gap_without_spin_orbit_coupling_eV": 0.82, "spin_orbit_coupling_included": true, "bare_ionisation_energy_eV": 5.47, "bare_electron_affinity_eV": 4.27}, "film": {"formula": "SrS", "space_group": "Fm-3m", "lattice_lengths_A": [6.025, 6.025, 6.025], "face": "(100)", "cells_in_the_ending": 1, "outer_planes_before_relaxing": "SrS, SrS at 3.0 Å", "on_the_relaxed_bare_face": "each element's outermost atom lies at a depth of 0.0 Å for S and 0.0 Å for Sr", "note": "The lattice lengths are the unstrained crystal's, and the bare levels the strained film's.", "hse06_gap_eV": 3.42, "r2scan_rvv10_gap_without_spin_orbit_coupling_eV": 2.86, "spin_orbit_coupling_included": true, "bare_ionisation_energy_eV": 4.95, "bare_electron_affinity_eV": 1.54}, "fit": "4 cells of SrS(100) on 1 of CdSnP₂(100), with [001] along [010], in 68.4 Å² and 112 atoms; the film is strained by −1.9% and −4.0% in the plane and +1.1% along its normal", "values": {"valence_offset_eV": 0.26, "conduction_offset_eV": 2.48, "work_of_separation_J_per_m2": 0.31, "shortest_distance_across_A": 3.11, "interface_dipole_eV": -0.25, "alignment": "staggered (type II), with the lower conduction edge in CdSnP₂ and the higher valence edge in SrS"}, "standard_errors": {}, "definitions": {"valence_offset_eV": "The film's valence edge less the substrate's.", "conduction_offset_eV": "The film's conduction edge less the substrate's.", "work_of_separation_J_per_m2": "The energy to part the interface into two relaxed slabs, with the film still strained.", "shortest_distance_across_A": "The shortest distance between an atom of the substrate and one of the film.", "interface_dipole_eV": "How far joining raises the film's levels against the substrate's, from where a common vacuum level puts them."}, "search": ["the learned potential PET-MAD, with D3's dispersion, relaxed 32 placings, and has a work of separation of 0.39 J/m² for this one", "CdSnP₂ ends, before relaxing and in one cell of its face, in P₂, Cd₂Sn₂ at 1.5 Å, P₄ at 3.0 Å (the cut goes through a plane of P₄, and leaves it partly filled, with P₂)", "SrS ends, before relaxing and in one cell of its face, in SrS, SrS at 3.0 Å"], "other_endings": [], "bonding": "shortest distance across 3.11 Å (Sr–P, the film's atom first); contacts within 1.17 times their covalent radii and 0.7 Å of both atoms' shortest: Sr–P 2.9 per nm² at 3.11–3.17 Å", "structure": {"cell_A": [[5.911, 0.0, 0.0], [0.0, 11.564, 0.0], [0.0, 0.0, 56.0]], "symbols": "P P Cd Cd Sn Sn P P P P Cd Cd Sn Sn P P P P Cd Cd Sn Sn P P P P Cd Cd Sn Sn P P P P Cd Cd Sn Sn P P P P Cd Cd Sn Sn P P P P Cd Cd Sn Sn P P P P Cd Cd Sn Sn P P Sr S Sr S Sr S Sr S Sr S Sr S Sr S Sr S Sr S Sr S Sr S Sr S Sr S Sr S Sr S Sr S Sr S Sr S Sr S Sr S Sr S Sr S Sr S Sr S", "substrate_atoms": 64, "positions_from_the_learned_potential_A": [[3.88, 8.16, 7.18], [2.32, 9.69, 7.26], [5.4, 2.18, 9.05], [3.31, 6.33, 8.86], [0.06, 8.89, 8.65], [3.44, 0.09, 8.64], [4.55, 10.14, 10.31], [1.64, 1.32, 10.05], [1.31, 7.21, 10.1], [4.41, 4.33, 10.08], [2.92, 8.65, 11.59], [0.1, 0.06, 11.68], [2.9, 2.88, 11.57], [5.89, 5.75, 11.61], [1.48, 4.34, 13.04], [4.48, 7.23, 13.09], [4.39, 1.45, 13.09], [1.48, 10.12, 13.13], [0.0, 2.89, 14.56], [2.96, 5.78, 14.56], [0.0, 8.67, 14.56], [2.96, 0.0, 14.56], [4.43, 10.12, 15.99], [1.52, 1.45, 16.04], [1.43, 7.23, 16.04], [4.43, 4.34, 16.09], [2.96, 8.67, 17.52], [0.0, 0.0, 17.52], [2.96, 2.89, 17.52], [0.0, 5.78, 17.52], [1.48, 4.34, 18.95], [4.48, 7.23, 19.0], [4.39, 1.45, 19.0], [1.48, 10.12, 19.04], [0.0, 2.89, 20.48], [2.96, 5.78, 20.48], [0.0, 8.67, 20.48], [2.96, 0.0, 20.48], [4.43, 10.12, 21.91], [1.52, 1.45, 21.95], [1.43, 7.23, 21.95], [4.43, 4.34, 22.0], [2.96, 8.67, 23.43], [0.0, 0.0, 23.43], [2.96, 2.89, 23.43], [0.0, 5.78, 23.43], [1.48, 4.34, 24.86], [4.48, 7.23, 24.91], [4.39, 1.45, 24.91], [1.48, 10.12, 24.96], [0.04, 2.87, 26.4], [2.84, 5.86, 26.31], [0.06, 8.65, 26.42], [2.99, 11.51, 26.37], [4.45, 10.08, 27.92], [1.66, 1.41, 27.87], [1.31, 7.11, 27.98], [4.32, 4.4, 27.68], [3.41, 8.0, 29.05], [5.58, 0.48, 29.07], [2.91, 3.09, 29.28], [5.42, 5.89, 29.39], [0.67, 3.88, 30.62], [5.0, 2.32, 30.68], [4.54, 10.22, 48.78], [4.54, 7.33, 48.82], [1.58, 10.22, 45.8], [4.54, 10.22, 45.78], [4.54, 10.22, 42.75], [1.58, 10.22, 42.75], [1.58, 10.22, 39.71], [4.54, 10.22, 39.71], [4.54, 10.22, 36.62], [1.58, 10.21, 36.68], [1.59, 10.22, 33.67], [4.55, 10.21, 33.59], [4.54, 4.44, 48.78], [4.54, 1.55, 48.82], [1.58, 4.44, 45.8], [4.54, 4.44, 45.78], [4.54, 4.44, 42.75], [1.58, 4.44, 42.75], [1.58, 4.44, 39.71], [4.54, 4.44, 39.71], [4.53, 4.44, 36.66], [1.57, 4.44, 36.71], [1.56, 4.42, 33.61], [4.5, 4.47, 33.76], [1.58, 1.55, 48.78], [1.58, 10.22, 48.82], [4.54, 1.55, 45.8], [1.58, 1.55, 45.78], [1.58, 1.55, 42.75], [4.54, 1.55, 42.75], [4.54, 1.55, 39.71], [1.58, 1.55, 39.71], [1.59, 1.55, 36.65], [4.54, 1.54, 36.71], [4.55, 1.57, 33.64], [1.6, 1.52, 33.7], [1.58, 7.33, 48.78], [1.58, 4.44, 48.82], [4.54, 7.33, 45.8], [1.58, 7.33, 45.78], [1.58, 7.33, 42.75], [4.54, 7.33, 42.75], [4.54, 7.33, 39.71], [1.58, 7.33, 39.71], [1.58, 7.32, 36.61], [4.54, 7.34, 36.67], [4.55, 7.31, 33.59], [1.59, 7.34, 33.59]], "relaxed_positions_A": [[3.88, 8.16, 7.18], [2.32, 9.69, 7.26], [5.4, 2.18, 9.05], [3.31, 6.33, 8.86], [0.06, 8.89, 8.65], [3.44, 0.09, 8.64], [4.55, 10.14, 10.31], [1.64, 1.32, 10.05], [1.31, 7.21, 10.1], [4.41, 4.33, 10.08], [2.92, 8.65, 11.59], [0.1, 0.06, 11.68], [2.9, 2.88, 11.57], [5.89, 5.75, 11.61], [1.48, 4.34, 13.04], [4.48, 7.23, 13.09], [4.39, 1.45, 13.09], [1.48, 10.12, 13.13], [0.0, 2.89, 14.56], [2.96, 5.78, 14.56], [0.0, 8.67, 14.56], [2.96, 0.0, 14.56], [4.43, 10.12, 15.99], [1.52, 1.45, 16.04], [1.43, 7.23, 16.04], [4.43, 4.34, 16.09], [2.96, 8.67, 17.52], [0.0, 0.0, 17.52], [2.96, 2.89, 17.52], [0.0, 5.78, 17.52], [1.48, 4.34, 18.95], [4.48, 7.23, 19.0], [4.39, 1.45, 19.0], [1.48, 10.12, 19.04], [0.0, 2.89, 20.48], [2.96, 5.78, 20.48], [0.0, 8.67, 20.48], [2.96, 0.0, 20.48], [4.43, 10.12, 21.91], [1.52, 1.45, 21.95], [1.43, 7.23, 21.95], [4.43, 4.34, 22.0], [2.96, 8.67, 23.43], [0.0, 0.0, 23.43], [2.96, 2.89, 23.43], [0.0, 5.78, 23.43], [1.48, 4.34, 24.86], [4.48, 7.23, 24.91], [4.39, 1.45, 24.91], [1.48, 10.12, 24.96], [0.02, 2.89, 26.42], [2.81, 5.89, 26.32], [0.05, 8.67, 26.43], [2.99, 11.51, 26.38], [4.43, 10.08, 27.94], [1.64, 1.41, 27.85], [1.31, 7.14, 27.99], [4.3, 4.41, 27.67], [3.42, 7.98, 29.12], [5.57, 0.48, 29.09], [2.87, 3.1, 29.28], [5.42, 5.89, 29.38], [0.64, 3.89, 30.66], [4.96, 2.33, 30.67], [4.55, 10.24, 48.73], [4.55, 7.35, 48.77], [1.59, 10.24, 45.75], [4.55, 10.24, 45.74], [4.54, 10.24, 42.71], [1.59, 10.24, 42.71], [1.59, 10.24, 39.66], [4.54, 10.24, 39.66], [4.54, 10.24, 36.6], [1.59, 10.23, 36.62], [1.59, 10.24, 33.63], [4.55, 10.23, 33.52], [4.55, 4.46, 48.73], [4.55, 1.57, 48.77], [1.59, 4.46, 45.75], [4.55, 4.46, 45.74], [4.54, 4.45, 42.71], [1.59, 4.45, 42.71], [1.59, 4.45, 39.66], [4.54, 4.45, 39.66], [4.54, 4.46, 36.64], [1.58, 4.46, 36.65], [1.58, 4.45, 33.64], [4.52, 4.49, 33.67], [1.59, 1.57, 48.73], [1.59, 10.24, 48.77], [4.55, 1.57, 45.75], [1.59, 1.57, 45.74], [1.59, 1.56, 42.71], [4.54, 1.56, 42.71], [4.54, 1.56, 39.66], [1.59, 1.56, 39.66], [1.59, 1.57, 36.63], [4.55, 1.56, 36.66], [4.55, 1.58, 33.66], [1.61, 1.55, 33.62], [1.59, 7.35, 48.73], [1.59, 4.46, 48.77], [4.55, 7.35, 45.75], [1.59, 7.35, 45.74], [1.59, 7.35, 42.71], [4.54, 7.35, 42.71], [4.54, 7.35, 39.66], [1.59, 7.35, 39.66], [1.59, 7.34, 36.59], [4.55, 7.35, 36.61], [4.55, 7.34, 33.6], [1.6, 7.35, 33.48]], "largest_force_eV_per_A": 0.042}, "notes_on_the_results": {"known_limit": "Our DFT code often warns that a k-mesh, which is shifted off Γ, lacks the crystal's symmetry. For 107 bulk crystals with that warning, the HSE06 gaps were within 0.1 eV of VASP's. Its effect on the slabs is untested. ", "warnings": ["CdSnP₂'s bare levels, and so the dipole, are those of its partly filled plane, and may be far from a real surface's. So may the line-up, where the crystals hardly bond."]}, "run_times": ["structure search with the learned potential PET-MAD and D3 (112 atoms): 344 s on 16 vCPUs (AMD EPYC).", "r²SCAN+rVV10 potentials and edges of a bulk crystal in our DFT code, 2 runs (2 to 8 atoms): 4 to 12 s each on 16 vCPUs (AMD EPYC).", "HSE06 band edges of a bulk crystal in our DFT code, 2 runs (2 to 8 atoms): 4 to 9 s each on 16 vCPUs (AMD EPYC).", "r²SCAN+rVV10 relaxation of a slab in our DFT code, 3 runs (48 to 112 atoms): 30 to 884 s each on 16 vCPUs (Intel Xeon).", "r²SCAN+rVV10 single point of a slab in our DFT code, 3 runs (48 to 112 atoms): 18 to 274 s each on 16 vCPUs (Intel Xeon)."]}